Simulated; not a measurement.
{"material": "P4/mmm TiAl(110) on I-42d AgInTe₂(001)", "family": "metals on semiconductors and insulators", "design": {"substrate": "AgInTe2", "film": "TiAl", "fit": 1}, "method": "One abrupt interface between two stoichiometric slabs in vacuum, at 0 K, with the film strained to the substrate. Indices are on the axes of each space group's standard setting. Each crystal was relaxed beforehand in r²SCAN+rVV10 in VASP. The learned potential PET-MAD ranked its faces and endings, and with D3 chose the arrangement, and but for magnetic metals and some other magnets set the film's thinning and inner displacements and each slab's far face, which DFT holds as they are. r²SCAN+rVV10 in our DFT code (PAW, 480 eV, dipole correction) relaxed up to 6 Å on each side of the interface, and the same atoms of each slab alone, for up to three pairs of endings. The values are those of the pair with the highest work of separation less the cost of its two cuts, which is the potential's less what the bare slabs gain in DFT. Band edges are those of the unstrained bulk crystals in HSE06, plus any spin–orbit shift from r²SCAN in VASP, lined up by the atoms' potentials in each slab's middle, and followed to the interface along any field there.", "check_against_measurements": {"summary": "The barriers were compared with published measurements on 249 pairs, whatever face was measured and with a pair's two barriers related by its measured gap, and were 0.45 eV off for electrons and 0.53 for holes (root mean square), with the largest misses on wide gaps. Their differences between two substrates under one metal beat predicting none, though for electrons only narrowly without the gaps of over 5 eV, but those between two metals on one substrate didn't: they were 0.44 eV off against 0.38, though 70% of those measured at 0.2 eV or more had the right sign. The works were compared with those of 62 pairs, mostly from liquid drops on ceramics or glass and then raised by 28% (the median by which the solid metals' calculated surface energies exceed their liquids' measured surface tensions), and were 0.76 J/m² too high on average, most of all on nitrides, SiC and diamond, and their differences were worse than predicting none (1.04 against 0.54 J/m²). The dipole is unchecked. Where two metals' barriers were calculated to differ by 0.65 eV or more, the measured difference was typically a third of that, so a ranking of metals is the calculation's, and may not hold in real contacts. The 25 electron barriers that were calculated at 0.6 eV or less, with 1.5 eV or more for holes, were 0.5 eV too low on average. About a fifth of the library was added after this comparison: most of its magnets, ordered alloys and semimetals, every crystal of over 24 atoms, and those with Pr, Nd or a noble gas. Eleven electron barriers with those metals, seven of them Cr's, were then 0.77 eV off, or 0.43 without Cr on BN, which was 2.2 eV too low. Three more were stopped unfinished.", "properties": {"electron barrier": {"bar": "missed, with an error in a change of substrate of 0.63 eV, against a bar of 0.40 and 1.31 for predicting no change", "least_change_taken_as_resolved": "0.65 eV"}, "hole barrier": {"bar": "missed, with an error in a change of substrate of 0.80 eV, against a bar of 0.40 and 1.71 for predicting no change", "least_change_taken_as_resolved": "0.8 eV"}}, "failed": {"a barrier's change between two metals on one substrate": "an error of 0.44 eV, against a bar of 0.40 and 0.38 for predicting no change", "work of separation": "an error in a change of 1.04 J/m², against a bar of 0.45 and 0.54 for predicting no change"}}, "known_limit": "Against measurements of liquid metals on crystals with a gap, this method's works of separation did worse than predicting no change. They are those of ideal, clean faces, and can be many times the measured ones, above all on diamond, SiC and nitrides. Our DFT code often warns that a k-mesh, which is shifted off Γ, lacks the crystal's symmetry. For 107 bulk crystals with that warning, the HSE06 gaps were within 0.1 eV of VASP's. Its effect on the slabs is untested.", "warnings": ["Nothing tests how far the two crystals would react in time, or whether this interface could be grown. Other faces, endings or oxygen contents can give very different values."], "caution": "Some of these results are doubtful; see the notes after them.", "substrate": {"formula": "AgInTe2", "space_group": "I-42d", "lattice_lengths_A": [6.496, 6.496, 12.691], "face": "(001)", "cells_in_the_ending": 1, "outer_planes_before_relaxing": "Te, AgIn at 1.6 Å (the cut goes through a plane of Te₂, and leaves it partly filled, with Te)", "on_the_relaxed_bare_face": "each element's outermost atom lies at a depth of 0.0 Å for Te, 1.9 Å for Ag and 2.1 Å for In", "hse06_gap_eV": 0.8, "r2scan_rvv10_gap_without_spin_orbit_coupling_eV": 0.55, "spin_orbit_coupling_included": true, "bare_ionisation_energy_eV": 5.77, "bare_electron_affinity_eV": 4.97}, "film": {"formula": "TiAl", "space_group": "P4/mmm", "lattice_lengths_A": [2.806, 2.806, 4.061], "face": "(110)", "cells_in_the_ending": 1, "outer_planes_before_relaxing": "TiAl, TiAl at 2.0 Å", "on_the_relaxed_bare_face": "each element's outermost atom lies at a depth of 0.0 Å for Al and 0.0 Å for Ti", "note": "The lattice lengths are the unstrained crystal's, and the bare levels the strained film's.", "bare_work_function_eV": 4.08}, "fit": "5 cells of TiAl(110) on 2 of AgInTe₂(001), with [1-1-2] along [110], in 84.4 Å² and 116 atoms; the film is strained by +3.5% and +1.2% in the plane and −2.2% along its normal", "values": {"electron_barrier_eV": 0.4, "hole_barrier_eV": 0.39, "work_of_separation_J_per_m2": 1.82, "shortest_distance_across_A": 2.73, "interface_dipole_eV": -1.29}, "standard_errors": {}, "definitions": {"electron_barrier_eV": "The substrate's conduction edge less the Fermi level.", "hole_barrier_eV": "The Fermi level less the substrate's valence edge.", "work_of_separation_J_per_m2": "The energy to part the interface into two relaxed slabs, with the film still strained.", "shortest_distance_across_A": "The shortest distance between an atom of the substrate and one of the film.", "interface_dipole_eV": "How far joining raises the film's levels against the substrate's, from where a common vacuum level puts them."}, "search": ["the learned potential PET-MAD, with D3's dispersion, relaxed 32 placings, and has a work of separation of 1.87 J/m² for this one", "AgInTe₂ ends, before relaxing and in one cell of its face, in Te, AgIn at 1.6 Å (the cut goes through a plane of Te₂, and leaves it partly filled, with Te)", "TiAl ends, before relaxing and in one cell of its face, in TiAl, TiAl at 2.0 Å", "TiAl's (110) is (100) on the fcc-like axes that are often used for it"], "other_endings": [], "bonding": "shortest distance across 2.73 Å (Ti–Te, the film's atom first); contacts within 1.17 times their covalent radii and 0.7 Å of both atoms' shortest: Ti–Te 4.7 per nm² at 2.73–2.85 Å, Al–Ag 4.7 per nm² at 2.74–3.11 Å, Ti–Ag 4.7 per nm² at 2.77–2.98 Å, Al–Te 4.7 per nm² at 2.80–2.90 Å, Al–In 2.4 per nm² at 2.83–3.04 Å, Ti–In 2.4 per nm² at 2.84–2.98 Å", "structure": {"cell_A": [[6.496, 6.496, 0.0], [-6.496, 6.496, 0.0], [0.0, 0.0, 46.08]], "symbols": "Te Ag In Te Te Ag In Te Te Ag In Te Te Ag In Te Te Ag In Te Te Ag In Te Te Ag In Te Te Ag In Te Te Ag In Te Te Ag In Te Te Ag In Te Te Ag In Te Te Ag In Te Te Ag In Te Ti Al Ti Al Ti Al Ti Al Ti Al Ti Al Ti Al Ti Al Ti Al Ti Al Ti Al Ti Al Ti Al Ti Al Ti Al Ti Al Ti Al Ti Al Ti Al Ti Al Ti Al Ti Al Ti Al Ti Al Ti Al Ti Al Ti Al Ti Al Ti Al Ti Al", "substrate_atoms": 56, "positions_from_the_learned_potential_A": [[4.59, 5.43, 6.6], [-2.35, 10.09, 8.47], [5.99, 6.09, 8.77], [1.65, 4.73, 9.91], [-1.73, 8.14, 10.23], [3.06, 6.34, 11.67], [0.05, 9.76, 11.7], [4.87, 4.9, 13.26], [-4.87, 8.09, 13.26], [0.0, 0.0, 14.85], [3.25, 3.25, 14.85], [-1.6, 8.12, 16.43], [1.6, 4.87, 16.43], [0.0, 3.25, 18.02], [-3.25, 6.5, 18.02], [1.62, 1.65, 19.61], [-1.62, 11.34, 19.61], [3.25, 3.25, 21.19], [0.0, 0.0, 21.19], [1.65, 4.87, 22.78], [-1.65, 8.12, 22.78], [-3.35, 6.62, 24.43], [0.04, 3.26, 24.33], [4.61, 4.67, 25.86], [1.27, 1.44, 26.06], [5.52, 6.52, 27.78], [-2.78, 8.8, 27.35], [1.65, 5.02, 27.97], [-1.9, 5.43, 6.6], [-2.35, 3.6, 8.47], [-0.51, 6.09, 8.77], [1.65, 11.23, 9.91], [4.76, 8.14, 10.23], [-3.43, 6.34, 11.67], [0.05, 3.26, 11.7], [-1.62, 4.9, 13.26], [1.62, 8.09, 13.26], [0.0, 6.5, 14.85], [3.25, 9.74, 14.85], [-1.6, 1.62, 16.43], [1.6, 11.37, 16.43], [0.0, 9.74, 18.02], [3.25, 6.5, 18.02], [1.62, 8.15, 19.61], [-1.62, 4.84, 19.61], [-3.25, 3.25, 21.19], [0.0, 6.5, 21.19], [-4.84, 4.87, 22.78], [4.84, 8.12, 22.78], [3.19, 6.61, 24.39], [0.02, 9.78, 24.35], [-1.79, 4.72, 25.86], [1.36, 7.95, 25.99], [-1.04, 6.57, 27.85], [3.68, 8.98, 27.36], [-4.83, 4.99, 27.92], [2.95, 7.68, 39.46], [1.65, 5.08, 39.48], [2.3, 9.63, 37.53], [1.0, 7.03, 37.58], [2.95, 7.68, 35.62], [0.35, 8.98, 35.62], [2.31, 9.62, 33.71], [1.01, 7.03, 33.71], [2.95, 7.66, 31.77], [0.35, 9.0, 31.78], [2.28, 9.65, 29.87], [0.96, 7.09, 29.87], [-0.94, 6.38, 39.46], [-2.24, 3.78, 39.48], [-1.6, 8.33, 37.53], [-2.89, 5.73, 37.58], [-0.94, 6.38, 35.62], [-3.54, 7.68, 35.62], [-1.6, 8.33, 33.71], [-2.89, 5.73, 33.71], [-0.92, 6.37, 31.81], [-3.55, 7.66, 31.77], [-1.62, 8.36, 29.9], [-2.85, 5.76, 29.87], [-4.84, 5.08, 39.46], [0.35, 8.98, 39.48], [-5.49, 7.03, 37.53], [-0.3, 10.93, 37.58], [-4.84, 5.08, 35.62], [5.55, 6.38, 35.62], [-5.49, 7.04, 33.71], [-0.3, 10.93, 33.71], [-4.85, 5.09, 31.85], [5.56, 6.39, 31.75], [-5.46, 7.02, 29.82], [-0.33, 10.94, 29.89], [-2.24, 10.28, 39.46], [-3.54, 7.68, 39.48], [3.6, 5.73, 37.53], [2.3, 3.13, 37.58], [-2.24, 10.28, 35.62], [1.65, 5.08, 35.62], [3.6, 5.73, 33.71], [2.29, 3.14, 33.7], [-2.26, 10.3, 31.8], [1.64, 5.08, 31.76], [3.6, 5.73, 29.81], [2.32, 3.09, 29.91], [0.35, 2.48, 39.46], [5.55, 6.38, 39.48], [-0.3, 4.43, 37.53], [-1.59, 1.83, 37.58], [0.36, 2.48, 35.62], [-2.24, 3.78, 35.62], [-0.3, 4.42, 33.71], [-1.6, 1.83, 33.69], [0.35, 2.48, 31.75], [-2.26, 3.78, 31.74], [-0.32, 4.42, 29.84], [-1.59, 1.78, 29.82]], "relaxed_positions_A": [[4.59, 5.43, 6.6], [-2.35, 10.09, 8.47], [5.99, 6.09, 8.77], [1.65, 4.73, 9.91], [-1.73, 8.14, 10.23], [3.06, 6.34, 11.67], [0.05, 9.76, 11.7], [4.87, 4.9, 13.26], [-4.87, 8.09, 13.26], [0.0, 0.0, 14.85], [3.25, 3.25, 14.85], [-1.6, 8.12, 16.43], [1.6, 4.87, 16.43], [0.0, 3.25, 18.02], [-3.25, 6.5, 18.02], [1.62, 1.65, 19.61], [-1.62, 11.34, 19.61], [3.25, 3.25, 21.19], [0.0, 0.0, 21.19], [1.65, 4.87, 22.78], [-1.65, 8.12, 22.78], [-3.38, 6.63, 24.41], [0.03, 3.26, 24.35], [4.64, 4.7, 25.86], [1.28, 1.44, 26.07], [5.49, 6.59, 27.8], [-2.75, 8.82, 27.36], [1.65, 5.01, 27.98], [-1.9, 5.43, 6.6], [-2.35, 3.6, 8.47], [-0.51, 6.09, 8.77], [1.65, 11.23, 9.91], [4.76, 8.14, 10.23], [-3.43, 6.34, 11.67], [0.05, 3.26, 11.7], [-1.62, 4.9, 13.26], [1.62, 8.09, 13.26], [0.0, 6.5, 14.85], [3.25, 9.74, 14.85], [-1.6, 1.62, 16.43], [1.6, 11.37, 16.43], [0.0, 9.74, 18.02], [3.25, 6.5, 18.02], [1.62, 8.15, 19.61], [-1.62, 4.84, 19.61], [-3.25, 3.25, 21.19], [0.0, 6.5, 21.19], [-4.84, 4.87, 22.78], [4.84, 8.12, 22.78], [3.18, 6.59, 24.37], [0.03, 9.77, 24.37], [-1.8, 4.75, 25.86], [1.4, 7.95, 25.98], [-1.01, 6.58, 27.89], [3.71, 9.0, 27.38], [-4.87, 4.95, 27.99], [2.94, 7.67, 39.48], [1.64, 5.07, 39.5], [2.28, 9.63, 37.55], [0.99, 7.03, 37.6], [2.94, 7.67, 35.64], [0.34, 8.97, 35.64], [2.3, 9.62, 33.73], [0.99, 7.02, 33.72], [2.94, 7.63, 31.8], [0.33, 8.99, 31.79], [2.29, 9.63, 29.92], [0.96, 7.06, 29.9], [-0.96, 6.37, 39.48], [-2.26, 3.77, 39.5], [-1.61, 8.33, 37.55], [-2.91, 5.73, 37.6], [-0.96, 6.38, 35.64], [-3.56, 7.67, 35.64], [-1.61, 8.32, 33.73], [-2.91, 5.72, 33.72], [-0.94, 6.36, 31.82], [-3.56, 7.66, 31.78], [-1.65, 8.34, 29.94], [-2.89, 5.78, 29.89], [-4.86, 5.07, 39.48], [0.34, 8.97, 39.5], [-5.51, 7.03, 37.55], [-0.31, 10.92, 37.6], [-4.86, 5.08, 35.64], [5.54, 6.37, 35.64], [-5.5, 7.04, 33.74], [-0.31, 10.93, 33.72], [-4.87, 5.09, 31.85], [5.56, 6.39, 31.77], [-5.49, 7.05, 29.8], [-0.34, 10.91, 29.92], [-2.26, 10.27, 39.48], [-3.56, 7.67, 39.5], [3.58, 5.73, 37.55], [2.29, 3.13, 37.6], [-2.26, 10.27, 35.64], [1.64, 5.08, 35.64], [3.59, 5.73, 33.75], [2.28, 3.13, 33.71], [-2.27, 10.31, 31.82], [1.63, 5.08, 31.77], [3.6, 5.73, 29.8], [2.32, 3.11, 29.93], [0.34, 2.48, 39.48], [5.53, 6.37, 39.5], [-0.31, 4.43, 37.55], [-1.61, 1.83, 37.6], [0.34, 2.48, 35.64], [-2.26, 3.78, 35.64], [-0.32, 4.42, 33.74], [-1.61, 1.83, 33.7], [0.34, 2.48, 31.77], [-2.27, 3.78, 31.75], [-0.35, 4.41, 29.82], [-1.61, 1.79, 29.86]], "largest_force_eV_per_A": 0.023}, "notes_on_the_results": {"warnings": ["AgInTe₂'s bare levels, and so the dipole, are those of its partly filled plane, and may be far from a real surface's. So may the line-up, where the crystals hardly bond."]}, "run_times": ["structure search with the learned potential PET-MAD and D3 (116 atoms): 173 s on 16 vCPUs (AMD EPYC).", "r²SCAN+rVV10 potentials and edges of a bulk crystal in our DFT code (8 atoms): 6 s on 16 vCPUs (AMD EPYC).", "HSE06 band edges of a bulk crystal in our DFT code (8 atoms): 16 s on 16 vCPUs (AMD EPYC).", "r²SCAN+rVV10 relaxation of a slab in our DFT code, 3 runs (56 to 116 atoms): 52 to 588 s each on 16 vCPUs (AMD EPYC, Intel Xeon).", "r²SCAN+rVV10 single point of a slab in our DFT code, 3 runs (56 to 116 atoms): 33 to 520 s each on 16 vCPUs (AMD EPYC, Intel Xeon)."]}